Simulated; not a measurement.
{"reaction": "VCl4 + H2O2 → V(OOH)Cl3 + HCl", "what": "Protolysis in the gas: the OOH of H2O2 takes the place of Cl on V, and that leaves with its H.", "about": "One reaction of two uncharged molecules in the gas. The first is a precursor for atomic layer or chemical vapour deposition, a fragment of one or the product of its earlier exchanges, and the other a co-reactant, etchant, by-product or radical that it may meet. Such reactions run where doses overlap, and are only analogues of those on a surface. The reaction was listed by rule, so the same pair may react faster in another way, and its molecules may never have been made. Each is taken as a monomer, though some, such as BH3 and many of Al's, dimerise. Formulas show which atoms are joined, and no multiple bonds.", "method": {"program": "PySCF 2.15.1, in Gaussian basis sets with density fitting. Elements beyond Kr have scalar-relativistic core potentials, and lighter ones no relativity.", "search": "The learned potential OrbMol-v2 searched each molecule's shapes, conformers and spins. It sought the path from random guesses with the bonds half made, and by drawing the free molecules together, and followed each saddle down on both sides. Isomers of one complex are taken to interconvert freely.", "structures": "The lowest few forms of each molecule and the lowest path's saddles were relaxed in ωB97X-D3(BJ), in def2-TZVP with def2-SVP on C and H. So were that path's intermediates, and the reactants' complex and the deepest one where the potential binds them by over 34 kJ/mol, in one whole spin. That functional also gave the harmonic vibrations (by finite differences), the dipoles, the Mayer bond orders and the Hirshfeld charges, whose free atoms are spherical, spin-restricted Hartree–Fock ones.", "energies": "Single points on those structures in def2-TZVPD, with no counterpoise correction. ωB97M-V is the main method, and each molecule has the spin that is lowest in it. Open shells are unrestricted, and so is a singlet saddle, pair's complex or molecule with a partly filled d shell, where ωB97X-D3(BJ) finds that lower. Those states were tested for stability only in that functional, from which the others start. The d⁰ molecules of Cr, Ru and Os were tested too, unless a doubt says otherwise, but are taken as open shells only where all four functionals prefer that by 8 kJ/mol or more, since exact exchange favours it. Other singlet molecules are restricted and untested. r²SCAN has no exact exchange, and usually puts barriers too low. Spin–orbit coupling is left out, but for the levels of free O, OH and halogen atoms, which are from separate first-order PBE0 runs in our DFT code.", "CCSD(T)": "On restricted Hartree–Fock orbitals with a frozen core, in def2-TZVPP, plus MP2's change on going to def2-QZVPP. It isn't extrapolated to a complete basis. Transition metals' outer s and p shells, and the d shells of Ga to Br and In to I, are correlated in these valence bases with no counterpoise correction, which overbinds their saddles and complexes (by up to 26 kJ/mol, or 39%, in a few tests in MP2).", "thermal_terms": "Ideal gases at 1 bar, of rigid rotors with unscaled harmonic vibrations, each in one conformer. The entropy of modes under about 100 cm⁻¹ is damped by Grimme's formula. All the methods share these terms.", "rates": "Transition-state theory from the free reactants over each saddle, with Eckart's tunnelling. That is in series with their meeting, as hard spheres 5 Å across, and with the products' parting, by detailed balance with such a meeting (or for a single product, with its falling apart at kT/h). They're forward rates, in the limit of high pressure, with any complex in a steady state. An error of 10 kJ/mol changes one eightfold at 300 °C. The shared entropies' error can be tenfold too, and isn't in the spread."}, "known_errors": ["Against measurements on small molecules, ωB97M-V missed three of our five marks. Its reaction enthalpies are off by 7 kJ/mol on average (8%) in 27 cases with no transition metal, which passed, and by 20 (24%) in 14 with one, which missed. Its 16 rates of abstraction are off threefold on average, which passed. Its 12 other rates are off twentyfold, and their changes between like cases by 106%, which missed. The worst are its only two of transition metals: Ti(NMe2)4 with NH3 is ten million times too slow, for no known reason, and Fe(CO)4 with H2, which changes spin, 20,000 times too fast. Its 20 activation energies are off by 7 kJ/mol (42%), which missed. In that order CCSD(T), which lacks that Ti case, is off by 6%, 16%, elevenfold, eightfold and 21%. Four more cases have no calculated rate. Nearly all the rates are of silanes and germanes, and none is of Mo, W, Ru, Rh or Ir, nor of an exchange between centres, a silylation, an addition to an oxo or a transfer of O.", "In 47 random cases with a rate, most of them small, a separate search from other random starts gave one over ten times higher in 1 (2%), by 300,000 times, and over ten times lower in 2.", "DFT refines only the potential's lowest saddle for a stage, unless that fails. "], "molecules": {"VCl4": {"spin": "doublet", "reacting_bonds": ["V–Cl 2.12 Å, order 1.20"], "charges_e": ["V +0.34"], "dipole_D": 0.0, "symmetry_number": 12}, "H2O2": {"spin": "singlet", "reacting_bonds": ["H–O 0.97 Å, order 0.98"], "dipole_D": 1.85, "symmetry_number": 2}, "V(OOH)Cl3": {"spin": "doublet", "reacting_bonds": ["V–O 1.80 Å, order 0.93; summed over that group's 2 donor atoms, 1.36"], "charges_e": ["V +0.36"], "dipole_D": 2.84, "symmetry_number": 1}, "HCl": {"spin": "singlet", "reacting_bonds": ["H–Cl 1.28 Å, order 0.99"], "dipole_D": 1.26, "symmetry_number": 1}}, "reaction_enthalpy_at_298_K_kJ_mol": {"ωB97M-V": -22.0, "PW6B95-D3(BJ)": -15.9, "PBE0-D3(BJ)": -14.2, "r²SCAN-D4": -25.9, "CCSD(T)": -22.4, "range": "11.7 kJ/mol, 58% of their mean size", "signs": "agree"}, "of_which_zero_point_kJ_mol": -7.4, "reaction_entropy_at_298_K_J_mol_K": -7.9, "ωB97M-V_reaction_free_energy_at_1_bar_kJ_mol": {"100 °C": -19.3, "200 °C": -18.9, "300 °C": -18.8, "400 °C": -18.8}, "paths": [{"whole_spin": "doublet", "tries": 240, "path": "The lowest found. A lower one may exist.", "stages": [{"saddle_between": "the reactants' complex and the products' complex, by descents in DFT", "imaginary_mode_cm-1": "825i", "enthalpy_over_the_free_reactants_at_298_K_kJ_mol": {"ωB97M-V": 19.7, "PW6B95-D3(BJ)": 18.6, "PBE0-D3(BJ)": 15.3, "r²SCAN-D4": -2.7, "CCSD(T)": 20.6, "range": "23.3 kJ/mol, 151% of their mean size", "signs": "differ"}, "of_which_zero_point_kJ_mol": -5.6, "entropy_at_298_K_J_mol_K": -166.9, "parting": ["V–Cl 2.54 Å, order 0.58", "H–O 1.26 Å, order 0.38"], "forming": ["V–O 1.99 Å, order 0.55; summed over that group's 2 donor atoms, 0.95", "H–Cl 1.51 Å, order 0.56"], "charge_on_the_first_reactants_atoms_e": -0.18, "spin_on_them": 1.0, "structure_Å": "V 0.00 0.00 0.00; Cl -0.19 -1.14 -1.79; Cl -1.70 1.14 0.58; Cl -0.19 -1.66 1.41; Cl 0.88 1.95 -1.37; O 1.43 0.80 1.30; H 1.52 0.14 2.01; O 1.98 0.10 0.17; H 1.86 1.05 -0.65"}], "lowest_complexes_found": [{"what": "the reactants' complex", "enthalpy_over_the_free_reactants_at_298_K_kJ_mol": {"ωB97M-V": -34.3, "PW6B95-D3(BJ)": -32.6, "PBE0-D3(BJ)": -32.5, "r²SCAN-D4": -37.7, "range": "5.2 kJ/mol, 15% of their mean size", "signs": "agree"}, "entropy_at_298_K_J_mol_K": -147.1, "parting": ["V–Cl 2.18 Å, order 1.05", "H–O 0.98 Å, order 0.93"], "forming": ["V–O 2.27 Å, order 0.31; summed over that group's 2 donor atoms, 0.34", "H–Cl 2.28 Å, order 0.08"], "charge_on_the_first_reactants_atoms_e": -0.13, "spin_on_them": 0.99}]}], "rates": {"°C": [100, 200, 300, 400], "log10_rate_constant_cm3_per_molecule_and_s": {"ωB97M-V": [-17.7, -16.9, -16.4, -16.0], "PW6B95-D3(BJ)": [-17.5, -16.8, -16.3, -15.9], "PBE0-D3(BJ)": [-17.0, -16.5, -16.0, -15.7], "r²SCAN-D4": [-14.7, -14.6, -14.4, -14.3], "CCSD(T)": [-17.8, -17.0, -16.5, -16.1], "range": [3.1, 2.4, 2.1, 1.8]}, "ωB97M-V_log10_chance_per_collision": [-8.3, -7.6, -7.1, -6.7], "ωB97M-V_limited_at_300_°C_by": "a saddle", "ωB97M-V_tunnelling_factor_at_the_highest_saddle": [1.6, 1.3, 1.2, 1.2]}, "run_times": ["search over shapes, conformers and spins, with the learned potential OrbMol-v2, 4 runs (2 to 7 atoms): 10 to 21 s each on 4 vCPUs (AMD EPYC, Intel Xeon).", "ωB97X-D3(BJ) relaxations and vibrations, and single points in four functionals, in PySCF, 2 runs (5 to 7 atoms): 1,473 to 3,387 s each on 16 vCPUs (AMD EPYC, Intel Xeon).", "ωB97X-D3(BJ) relaxations and vibrations, and single points in four functionals, in PySCF, 2 runs (2 to 4 atoms): 8 to 23 s each on 4 vCPUs (AMD EPYC).", "search for a reaction's path, with the learned potential OrbMol-v2, 2 runs (9 atoms): 206 to 381 s each on 16 vCPUs (AMD EPYC).", "ωB97X-D3(BJ) saddle search and vibrations, and single points in four functionals, in PySCF (9 atoms): 4,698 s on 8 vCPUs (Intel Xeon).", "ωB97X-D3(BJ) relaxation of a complex, its vibrations, and single points in four functionals, in PySCF (9 atoms): 2,354 s on 8 vCPUs (Intel Xeon).", "CCSD(T) in a triple-zeta basis, and MP2 in that and a quadruple-zeta one, in PySCF (9 atoms): 17,432 s on 32 vCPUs (Intel Xeon).", "CCSD(T) in a triple-zeta basis, and MP2 in that and a quadruple-zeta one, in PySCF, 2 runs (5 to 7 atoms): 1,259 to 6,512 s each on 16 vCPUs (Intel Xeon).", "CCSD(T) in a triple-zeta basis, and MP2 in that and a quadruple-zeta one, in PySCF, 2 runs (2 to 4 atoms): 4 to 10 s each on 4 vCPUs (AMD EPYC)."]}